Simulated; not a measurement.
{"formula": "La8Sn3Bi3", "space_group": "C2", "property": "plasma frequency and Fermi velocity", "method": {"name": "r²SCAN+rVV10", "program": "The DFT code and BoltzTraP2 26.3.1", "known_error": "In our tests on 28 metals, its plasma frequencies missed the measured ones by 13% in the median and were mostly too high, most of all in the magnets Fe and FeSn, at 1.7 and 2.6 times the measured."}, "notes": ["BoltzTraP2 interpolated the bands from 366 irreducible k-points. The sums over the Fermi surface are at 300 K, without spin–orbit coupling. The plasma frequency is Drude's, unscreened. All electrons are taken to have one mean free path λ, which isn't calculated. Correlations that make electrons heavier are left out.", "These are the figures of the magnetic order that is given, and can change much with that order."], "caution": "The crystal's structure or ground state is in some doubt; see the notes after the results.", "structure": {"cell": {"a": 13.877, "b": 9.807, "c": 9.807, "beta": 134.87}, "sites": [["La", "4c", 0.0733, 0, 0.7581], ["La", "4c", 0.0732, 0.6401, 0.8942], ["La", "4c", 0.1738, 0.247, 0.2414], ["La", "4c", 0.1796, 0.3884, 0.6124], ["Sn", "2a", 0, 0.9412, 0], ["Sn", "4c", 0.124, 0.32, 0.8741], ["Bi", "2b", 0, 0.6961, 0.5], ["Bi", "4c", 0.2495, 0.0675, 0.623]], "relaxed_in": "r²SCAN+rVV10", "starting_structure": "a guess, made by putting other elements into another crystal's structure, and relaxing or resizing it with learned potentials"}, "values": {"plasma_frequency_eV": 1.55, "rms_fermi_velocity_1e5_m_per_s": 1.94, "resistivity_times_mean_free_path_1e-16_ohm_m2": 43.8, "lowest_plasma_frequency_eV": 1.38, "highest_plasma_frequency_eV": 1.7, "resistivity_times_mean_free_path_along_best_axis_1e-16_ohm_m2": 36.7, "resistivity_times_mean_free_path_along_worst_axis_1e-16_ohm_m2": 53.2, "spin_polarisation_of_current_percent": 61}, "ground_state": {"method": "r²SCAN+rVV10", "program": "dft", "energy_above_hull_meV_per_atom": 5, "magnetic_order": "ferromagnetic", "kind_of_order_is_decided_in_this_method": false}, "notes_on_the_results": {"notes": ["The plasma frequency is 1.70 eV at 2° from c, 1.54 along b and 1.38 at 2° from the normal to the bc plane, with a root mean square of 1.55.", "The resistivity times λ is 36.7 × 10⁻¹⁶ Ω m² at 2° from c, 44.5 along b and 53.2 at 2° from the normal to the bc plane, with a harmonic mean of 43.8.", "The mean plasma frequency is 1.39 eV for the majority spin and 0.68 eV for the minority spin, which add in squares. In these sums the two spins have 0.57 and 0.25 states per eV and atom, with root-mean-square velocities of 2.08 and 1.57 × 10⁵ m/s. With one relaxation time, the current's spin polarisation is 61%, in favour of the majority spin.", "The remaining notes are on the crystal's structure and ground state.", "The magnetic order is undecided, since the lowest states are too close to rank with confidence. DFT often gives a metal weak moments that the real one lacks, so this one's may not be real."]}, "run_times": {"this_property": ["r²SCAN+rVV10 single point with band energies, 5 runs (14 atoms, 192 k-points, spin-polarised): from 91 s (bands at 55 k-points) to 5.9 min (bands at 320 k-points) on 16 vCPUs (AMD EPYC), summing to 20 min.", "BoltzTraP2, band interpolation and Boltzmann transport, 3 runs (14 atoms, 16 bands): from 4 s (55 irreducible k-points) to 6 s (366 irreducible k-points) on 4 vCPUs (AMD EPYC), summing to 14 s.", "Together these used 5.4 vCPU-hours."]}}